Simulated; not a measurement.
{"formula": "GaAtBr", "space_group": "P1", "property": "band gap", "method": {"name": "HSE06, without phonons or spin–orbit coupling, but for the values that name the coupling", "program": "dft", "known_error": "We have no test against measurement on compounds of Po or At, and in our tests on 56 of Tl, Pb or Bi, HSE06 without spin–orbit coupling missed the measured gap by 0.5 eV on average, and was usually too wide."}, "notes": ["HSE06's band edges were sought on its k-mesh, at points where the ground state's bands lie at or near their edges, and where its own levels pointed to a narrower gap. So a place that symmetry doesn't fix is usually taken from those bands, and is only rough.", "The change that spin–orbit coupling makes to the gap is from HSE06 made self-consistent with it.", "In our tests on 16 gaps under 4 eV, HSE06 with the coupling was 0.2 eV narrower than measured on average, and it can be 1 eV narrower in an ionic crystal.", "Coordinates of k are in the reciprocal axes of the conventional cell.", "The remaining notes are on the crystal's structure and ground state.", "Nearly all the compounds of At from which the hull is built are copies of like elements' compounds, so a missing competing phase is likelier than usual.", "Spin–orbit coupling, left out unless a result names it, is strong in At. In our r²SCAN tests it raised four astatides' formation energies by 0.2 eV per At atom, lowered KAtF₄'s by as much, and narrowed the astatides' gaps by up to 0.9 eV."], "structure": {"cell": {"a": 5.268, "b": 6.643, "c": 6.836, "alpha": 81.79, "beta": 82.7, "gamma": 82.27}, "sites": [["Ga", "1a", 0, 0, 0], ["Ga", "1a", 0.3281, 0.147, 0.1321], ["At", "1a", 0.1394, 0.7257, 0.7577], ["At", "1a", 0.6667, 0.84, 0.3075], ["Br", "1a", 0.22, 0.3824, 0.3585], ["Br", "1a", 0.6653, 0.2678, 0.8627]], "relaxed_in": "r²SCAN+rVV10", "starting_structure": "a guess, made by putting other elements into another crystal's structure, with its cell estimated from like compounds, by learned potentials and a fit to DFT's volumes"}, "values": {"band_gap_eV": 2.37, "gap_type": "indirect", "valence_top_at": "zone-boundary point k = (0.5, 0, 0.5)", "conduction_bottom_at": "near k = (0.24, 0.26, 0.23)", "least_direct_gap_eV": 2.47, "least_direct_gap_at": "near k = (0.26, 0.24, 0.27)", "band_gap_with_spin_orbit_eV": 1.76, "gap_type_with_spin_orbit": "direct, or nearly so", "least_direct_gap_with_spin_orbit_eV": 1.76}, "ground_state": {"method": "r²SCAN+rVV10", "program": "dft", "energy_above_hull_meV_per_atom": 14, "band_gap_eV": 1.89, "band_gap_with_spin_orbit_eV": 1.32, "magnetic_order": "none"}, "run_times": {"this_property": ["HSE06 single point with band energies, 2 runs (6 atoms): 20 s (18 k-points, bands at 3 k-points) and 61 s (45 k-points, bands at 9 k-points) on 16 vCPUs (Intel Xeon).", "HSE06+SOC single point with band energies (6 atoms, 18 k-points, bands at 3 k-points): 3.9 min on 16 vCPUs (Intel Xeon).", "Together these used 83 vCPU-minutes."]}}